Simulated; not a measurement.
{"formula": "Y2Pt4P3", "space_group": "I-4m2", "property": "Bader charges", "method": {"name": "r²SCAN, with Bader's analysis of the density", "program": "our DFT code", "known_error": "In our tests on over 100 crystals, our DFT code's and VASP's mean charges of an element differed by 0.01 e in the median, and by about 0.3 e at most, in perchlorates, where our DFT code's match a calculation with all the electrons."}, "notes": ["Sites are numbered by element in the order of the structure's list, and are given only where an element's atoms differ by 0.05 e or more.", "A Bader charge is not an oxidation state: in a salt it's usually smaller, and in an alloy it also counts how the atoms share the space.", "Our own script averages the atoms' charges, and gives any maximum of the density on a bond between two like atoms of a non-metal or metalloid to those atoms.", "Electrons between the atoms, as in an electride, count as an atom's unless the density has a maximum there.", "The values leave out spin–orbit coupling."], "structure": {"cell": {"a": 4.107, "c": 18.884}, "sites": [["Y", "4e", 0, 0, 0.1279], ["Pt", "4e", 0, 0, 0.3042], ["Pt", "4f", 0, 0.5, 0.4976], ["P", "2c", 0, 0.5, 0.25], ["P", "4e", 0, 0, 0.4254]], "relaxed_in": "r²SCAN", "starting_structure": "a guess, made by putting other elements into another crystal's structure, and relaxing or resizing it with learned potentials"}, "values": {"mean_charges_e": {"Y": 1.87, "Pt": -0.71, "P": -0.3}, "charges_of_unlike_sites_e": {"Pt1": -0.88, "Pt2": -0.54, "P1": -0.26, "P2": -0.32}, "mean_basin_volumes_Å3": {"Y": 14.6, "Pt": 21.2, "P": 15.1}}, "ground_state": {"method": "r²SCAN", "program": "our DFT code", "energy_above_hull_meV_per_atom": 34, "magnetic_order": "none"}, "run_times": {"this_property": ["Our DFT code, r²SCAN single point with Bader charges (9 atoms, 576 k-points): 32 s on 4 vCPUs (AMD EPYC)."]}}